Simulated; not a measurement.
{"title": "In dissolved in Ta₄N₅", "series": ["Guests in Ta₄N₅, between the sites", "Guests in Ta₄N₅, on the N site", "Guests in Ta₄N₅, on the Ta site", "In in conducting nitrides, between the sites", "In in conducting nitrides, on a metal's site", "In in conducting nitrides, on a non-metal's site"], "method": "Plane-wave PAW DFT in our DFT code, in a neutral periodic cell of the ideal crystal, of fixed size, at 0 K, with no zero-point energy or spin–orbit coupling. The learned potential PET-MAD-S 1.6 proposed starting structures, and gives none of the values. r²SCAN relaxed them with quicker settings: a 2×2×2 k-mesh, a smearing of 0.2 eV, coarser grids, larger cores for a host's late metals, and plane waves that fade out around 390 eV. r²SCAN's energies are single points at those structures, on a 5×5×5 mesh (interpolated from a coarser one) with that cutoff at 510 eV and a search for lower electronic and magnetic states, and are extrapolated from a smearing of 0.1 eV to none. PBEsol, RPBE and optB86b-vdW gave single points on the coarse mesh, with spin only where r²SCAN has moments and with those structures stretched to each one's own lattice, and take r²SCAN's correction for the mesh. Tantalum has 13 valence electrons.", "definitions": "A solution energy is that of putting one guest atom in the crystal, and is positive where that costs energy. The guest comes from body-centred tetragonal In. A removed host atom goes to a reservoir at either of two limits. Each is where the host meets that pure element (body-centred cubic Ta; N₂ gas) or, if that comes first, where the other element's vacancies cost nothing. Each method has its own limits, which are named as in r²SCAN. These are outer bounds, which ignore antisites, the host's other compounds and any that the guest would form. A relaxation volume is by how much the defect would swell the crystal at a fixed shape (which the bulk modulus also assumes), from the cell's pressure. The strain energy is roughly what that swelling would take off the solution energy, and hasn't been taken off. A route's highest saddle includes the making of any vacancy, and so is its activation energy in equilibrium, along its easiest direction. Routes and sites that aren't listed aren't compared, and may be lower.", "known_errors": "These solution energies haven't been checked against measurements. Interstitials' barriers in compounds haven't been checked against measurements. In tests, a final mesh 1.6 times as dense moved 9 solution energies by 0.03 eV on average (0.9% of their size, and 0.06 eV at most). Cells of twice the size moved 15 solution energies by 0.05 eV on average (1.4% of their size, and 0.19 eV at most). VASP in our DFT code's place moved 9 solution energies by 0.01 eV on average (0.3% of their size, and 0.03 eV at most).", "doubts": ["Some of these results are doubtful; see the notes after them."], "host": {"name": "Ta₄N₅", "structure": "rock salt with ordered vacancies on a fifth of the metal sites", "space_group": "I4/m (87)", "r²SCAN lattice constants, Å": [6.864, 6.864, 4.267], "r²SCAN bulk modulus, GPa": 311, "supercell": "135 sites, at least 12.6 Å from their images", "formation energy, eV per atom": {"r²SCAN": -1.26, "PBEsol": -1.26, "RPBE": -0.89, "optB86b-vdW": -1.26}, "r²SCAN mean Bader charges, e": {"Ta": 2.19, "N": -1.75}, "r²SCAN chemical potentials, in eV from the pure elements'": {"Ta-rich": {"Ta": 0.0, "N": -2.27}, "N-rich (where Ta vacancies cost nothing)": {"Ta": -1.96, "N": -0.7}}}, "sites": {"on the Ta site": {"solution energy, eV": {"against pure Ta": {"r²SCAN": 4.25, "PBEsol": 4.9, "RPBE": 4.55, "optB86b-vdW": 4.78}, "Ta-rich": {"r²SCAN": 4.25, "PBEsol": 4.9, "RPBE": 4.55, "optB86b-vdW": 4.78}, "N-rich (where Ta vacancies cost nothing)": {"r²SCAN": 2.29, "PBEsol": 2.06, "RPBE": 2.78, "optB86b-vdW": 2.22}}, "agreement": "r²SCAN, PBEsol, RPBE and optB86b-vdW put its value against pure Ta from 4.25 to 4.90 eV, a spread of 15% of r²SCAN's value.", "in r²SCAN": {"guest's nearest atoms' distances, Å": {"N": [2.18, 2.19, 2.19, 2.19, 2.2, 2.27]}, "guest's Bader charge, e": 1.77, "guest's Bader volume, Å³": 10.5, "guest's moment, μB": 0.0, "relaxation volume, Å³": 5.7, "those distances in the perfect crystal, Å": {"N": [2.07, 2.14, 2.14, 2.17, 2.2, 2.21]}, "guest's distance from the site, Å": 0.12, "largest move of a host atom, Å": 0.14, "strain energy of the fixed cell, eV": 0.02, "atoms around the guest (x y z from it, Å)": "N 0.75 2.04 0.00; N -2.04 0.80 0.00; N 0.12 -0.14 -2.18; N 0.12 -0.14 2.18; N -0.51 -2.14 0.00; N 2.14 -0.74 0.00; Ta -1.98 0.55 -2.19; Ta -1.98 0.55 2.19; Ta -1.11 2.82 0.00; Ta 2.67 1.45 0.00; Ta -0.69 -2.15 2.21; Ta -0.69 -2.15 -2.21; Ta 2.30 -0.69 2.08; Ta 2.30 -0.69 -2.09; Ta 1.53 -2.90 0.00"}}, "on the N site": {"solution energy, eV": {"against pure N": {"r²SCAN": 6.21, "PBEsol": 6.09, "RPBE": 5.83, "optB86b-vdW": 6.18}, "Ta-rich": {"r²SCAN": 3.94, "PBEsol": 3.82, "RPBE": 4.22, "optB86b-vdW": 3.9}, "N-rich (where Ta vacancies cost nothing)": {"r²SCAN": 5.51, "PBEsol": 6.09, "RPBE": 5.64, "optB86b-vdW": 5.95}}, "agreement": "r²SCAN, PBEsol, RPBE and optB86b-vdW put its value against pure N from 5.83 to 6.21 eV, a spread of 6% of r²SCAN's value.", "in r²SCAN": {"guest's nearest atoms' distances, Å": {"N": [2.27, 2.27, 2.27, 2.33, 2.44], "Ta": [2.8, 2.8, 2.88, 2.91]}, "guest's Bader charge, e": 0.99, "guest's Bader volume, Å³": 12.8, "guest's moment, μB": 0.0, "relaxation volume, Å³": 8.0, "those distances in the perfect crystal, Å": {"Ta": [2.14, 2.14, 2.17, 2.2, 2.21]}, "guest's distance from the site, Å": 1.87, "largest move of a host atom, Å": 0.16, "strain energy of the fixed cell, eV": 0.04, "atoms around the guest (x y z from it, Å)": "N 1.04 2.01 0.00; N 0.36 -0.11 -2.24; N 0.36 -0.11 2.24; N -0.29 -2.31 0.00; N 2.32 -0.75 0.00; Ta -1.71 0.58 -2.14; Ta -1.71 0.58 2.14; Ta -2.43 -1.55 0.00; Ta -1.20 2.66 0.00; Ta -0.45 -2.08 2.22; Ta -0.45 -2.08 -2.23; Ta 1.09 1.85 -2.27; Ta 1.09 1.85 2.27; Ta 2.30 -0.91 -2.21; Ta 2.30 -0.91 2.21; Ta 3.13 1.42 0.00; Ta 1.84 -2.92 0.00", "each Wyckoff site's energy over the lowest, with the quicker settings, eV": [["2b", 1.08], ["8h", 0.0]]}}, "added, as an interstitial": {"solution energy, eV": {"r²SCAN": 4.61, "PBEsol": 4.73, "RPBE": 5.1, "optB86b-vdW": 4.76}, "agreement": "r²SCAN, PBEsol, RPBE and optB86b-vdW put it from 4.61 to 5.10 eV, a spread of 11% of r²SCAN's value.", "in r²SCAN": {"form": "The guest is on a site of Ta, 0.1 Å from its centre. An atom of Ta (4.4 Å from the guest) lies off the sites, 2.14 Å from an atom of N.", "guest's nearest atoms' distances, Å": {"N": [2.18, 2.18, 2.19, 2.2, 2.21, 2.3]}, "guest's Bader charge, e": 1.78, "guest's Bader volume, Å³": 10.6, "guest's moment, μB": 0.0, "relaxation volume, Å³": 12.6, "atoms around the guest (x y z from it, Å)": "N 0.09 -0.16 2.17; N 0.71 2.07 -0.02; N 0.11 -0.15 -2.19; N -2.05 0.80 -0.04; N -0.55 -2.14 -0.02; N 2.17 -0.77 -0.03; Ta -1.95 0.55 -2.23; Ta -2.04 0.54 2.16; Ta 2.64 1.52 -0.03; Ta -1.16 2.83 -0.03; Ta -0.70 -2.17 2.20; Ta -0.72 -2.17 -2.22; Ta 2.28 -0.66 2.15; Ta 2.24 -0.65 -2.24; Ta 1.41 -2.99 -0.05", "strain energy of the fixed cell, eV": 0.1}}}, "compared": {"Ta-rich": {"lowest of these sites": {"r²SCAN": "N site", "PBEsol": "N site", "RPBE": "N site", "optB86b-vdW": "N site"}, "each route's highest saddle over the guest on its lowest site, eV": {"as an interstitial": {"r²SCAN": 4.95, "PBEsol": 5.43, "RPBE": 4.91, "optB86b-vdW": 5.14}}}, "N-rich (where Ta vacancies cost nothing)": {"lowest of these sites": {"r²SCAN": "Ta site", "PBEsol": "Ta site", "RPBE": "Ta site", "optB86b-vdW": "Ta site"}, "each route's highest saddle over the guest on its lowest site, eV": {"as an interstitial": {"r²SCAN": 6.61, "PBEsol": 7.18, "RPBE": 6.35, "optB86b-vdW": 6.83}}}}, "notes_on_the_results": {"doubts": ["The route as an interstitial has doubts, which its own record lists."]}, "run_times": ["r²SCAN relaxation of the perfect supercell, in our DFT code (135 atoms): 188 s on 16 vCPUs (AMD EPYC).", "r²SCAN single points at the full cutoff, on the fine mesh with a search for lower electronic states, and on the coarse mesh, in our DFT code, 3 runs (135 atoms): 647 to 1,064 s each on 16 vCPUs (AMD EPYC, Intel Xeon).", "single points in PBEsol, RPBE, optB86b-vdW, in our DFT code, 3 runs (135 atoms): 196 to 258 s each on 8 vCPUs (AMD EPYC).", "relaxations of a reference crystal or molecule in each functional, in our DFT code, 8 runs (1 to 9 atoms): 5 to 170 s each on 8 vCPUs (AMD EPYC).", "a search for single sites' forms with the learned potential PET-MAD-S 1.6, which only proposes structures, 2 runs (135 atoms): 129 to 498 s each on 4 vCPUs (AMD EPYC).", "r²SCAN relaxations of one site, in our DFT code, 2 runs (135 atoms): 235 to 856 s each on 8 vCPUs (AMD EPYC, Intel Xeon).", "a search for forms and paths with the learned potential PET-MAD-S 1.6, which only proposes structures, 2 runs (136 atoms): 4,015 to 4,144 s each on 8 vCPUs (AMD EPYC, Intel Xeon).", "a stretch of the search for the lowest path, which is many r²SCAN relaxations and elastic bands, in our DFT code, 7 runs (136 atoms): 2,014 to 3,245 s each on 16 vCPUs (AMD EPYC, Intel Xeon).", "a search for forms and paths with the learned potential PET-OMat-S 1.0, which only proposes structures (136 atoms): 3,892 s on 8 vCPUs (AMD EPYC).", "a stretch of the search for the lowest path, which is many r²SCAN relaxations and elastic bands, in our DFT code, 2 runs (136 atoms): 227 to 471 s each on one H100.", "r²SCAN single points at the full cutoff, on the fine mesh with a search for lower electronic states, and on the coarse mesh, in our DFT code, 5 runs (136 atoms): 44 to 61 s each on one H100.", "single points in PBEsol, RPBE, optB86b-vdW, in our DFT code (136 atoms): 32 s on one H100."]}